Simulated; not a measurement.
{"material": "I-42d MgSiAs₂(110) on I4/mmm La₂O₂Te(102)", "family": "junctions of semiconductors and insulators", "design": {"substrate": "La2O2Te", "film": "MgSiAs2", "fit": 1}, "method": "One abrupt interface between two stoichiometric slabs in vacuum, at 0 K, with the film strained to the substrate. Indices are on the axes of each space group's standard setting. Each crystal was relaxed beforehand in r²SCAN+rVV10 in VASP. The learned potential PET-MAD ranked its faces and endings, and with D3 chose the arrangement, and but for magnetic metals and some other magnets set the film's thinning and inner displacements and each slab's far face, which DFT holds as they are. r²SCAN+rVV10 in our DFT code (PAW, 480 eV, dipole correction) relaxed up to 6 Å on each side of the interface, and the same atoms of each slab alone, for up to three pairs of endings. The values are those of the pair with the highest work of separation less the cost of its two cuts, which is the potential's less what the bare slabs gain in DFT. Band edges are those of the unstrained bulk crystals in HSE06, plus any spin–orbit shift from r²SCAN in VASP, lined up by the atoms' potentials in each slab's middle, and followed to the interface along any field there.", "check_against_measurements": {"summary": "The valence offsets were compared with published measurements on 103 pairs, whatever face was measured, and the conduction offsets on 40, many of them derived from measured gaps. They were 0.91 and 0.93 eV off (root mean square). Half of the valence offsets were within 0.38 eV, but 19 missed by over 1 eV, and the worst by 3.9 eV. Sorted afterwards, those with a face that is said to be made neutral by a partly filled plane, or with a warning of a field, did no better than predicting no change, and those with a gap of over 6 eV were about 1.2 eV off. The work and the dipole are unchecked. About a fifth of the library was added after this comparison: most of its magnets, ordered alloys and semimetals, every crystal of over 24 atoms, and those with Pr, Nd or a noble gas.", "properties": {"valence offset": {"bar": "missed, with a mean error in a change of 0.92 eV, against a bar of 0.35 and 1.76 for predicting no change", "least_change_taken_as_resolved": "0.95 eV"}, "conduction offset": {"bar": "missed, with a mean error in a change of 0.70 eV, against a bar of 0.35 and 1.42 for predicting no change", "least_change_taken_as_resolved": "0.95 eV"}}}, "known_limit": "Our DFT code often warns that a k-mesh, which is shifted off Γ, lacks the crystal's symmetry. For 107 bulk crystals with that warning, the HSE06 gaps were within 0.1 eV of VASP's. Its effect on the slabs is untested.", "warnings": ["Nothing tests how far the two crystals would react in time, or whether this interface could be grown. Other faces, endings or oxygen contents can give very different values."], "substrate": {"formula": "La2O2Te", "space_group": "I4/mmm", "lattice_lengths_A": [4.113, 4.113, 13.07], "face": "(102)", "cells_in_the_ending": 1, "outer_planes_before_relaxing": "La, O₂Te at 0.6 Å, La at 1.3 Å, La at 1.7 Å", "on_the_relaxed_bare_face": "each element's outermost atom lies at a depth of 0.0 Å for La, 0.4 Å for O and 0.5 Å for Te", "hse06_gap_eV": 2.62, "r2scan_rvv10_gap_without_spin_orbit_coupling_eV": 2.46, "spin_orbit_coupling_included": true, "bare_ionisation_energy_eV": 3.69, "bare_electron_affinity_eV": 1.07}, "film": {"formula": "MgSiAs2", "space_group": "I-42d", "lattice_lengths_A": [5.901, 5.901, 10.67], "face": "(110)", "cells_in_the_ending": 1, "outer_planes_before_relaxing": "MgSiAs, As at 0.3 Å, MgSiAs at 2.2 Å, As at 2.4 Å", "on_the_relaxed_bare_face": "each element's outermost atom lies at a depth of 0.0 Å for As, 0.8 Å for Mg and 0.9 Å for Si", "note": "The lattice lengths are the unstrained crystal's, and the bare levels the strained film's.", "hse06_gap_eV": 1.76, "r2scan_rvv10_gap_without_spin_orbit_coupling_eV": 1.47, "spin_orbit_coupling_included": true, "bare_ionisation_energy_eV": 5.45, "bare_electron_affinity_eV": 3.69}, "fit": "3 cells of MgSiAs₂(110) on 2 of La₂O₂Te(102), with [1-10] along [010], in 127.0 Å² and 242 atoms; the film is strained by −1.4% and −3.5% in the plane and +2.3% along its normal", "values": {"valence_offset_eV": -0.01, "conduction_offset_eV": -0.87, "work_of_separation_J_per_m2": 0.88, "shortest_distance_across_A": 1.68, "interface_dipole_eV": 1.75, "alignment": "between types I and II, as the two valence edges are nearly level"}, "standard_errors": {}, "definitions": {"valence_offset_eV": "The film's valence edge less the substrate's.", "conduction_offset_eV": "The film's conduction edge less the substrate's.", "work_of_separation_J_per_m2": "The energy to part the interface into two relaxed slabs, with the film still strained.", "shortest_distance_across_A": "The shortest distance between an atom of the substrate and one of the film.", "interface_dipole_eV": "How far joining raises the film's levels against the substrate's, from where a common vacuum level puts them."}, "search": ["the learned potential PET-MAD, with D3's dispersion, relaxed 32 placings, and has a work of separation of 0.91 J/m² for this one", "La₂O₂Te ends, before relaxing and in one cell of its face, in La, O₂Te at 0.6 Å, La at 1.3 Å, La at 1.7 Å", "MgSiAs₂ ends, before relaxing and in one cell of its face, in MgSiAs, As at 0.3 Å, MgSiAs at 2.2 Å, As at 2.4 Å"], "other_endings": [], "bonding": "shortest distance across 1.68 Å (Si–O, the film's atom first); contacts within 1.17 times their covalent radii and 0.7 Å of both atoms' shortest: Si–O 0.8 per nm² at 1.68 Å, Mg–O 0.8 per nm² at 1.99 Å, Si–Te 0.8 per nm² at 2.66 Å, Mg–Te 0.8 per nm² at 2.86 Å, As–La 5.5 per nm² at 3.01–3.78 Å", "structure": {"cell_A": [[-8.226, 0.0, 0.0], [-4.113, -15.443, 0.0], [0.0, 0.0, 56.0]], "symbols": "La O O Te La La O O Te La La O O Te La La O O Te La La O O Te La La O O Te La La O O Te La La O O Te La La O O Te La La O O Te La La O O Te La La O O Te La La O O Te La La O O Te La La O O Te La La O O Te La La O O Te La La O O Te La La O O Te La La O O Te La La O O Te La La O O Te La As Mg Si As As Mg Si As As Mg Si As As Mg Si As As Mg Si As As Mg Si As As Mg Si As As Mg Si As As Mg Si As As Mg Si As As Mg Si As As Mg Si As As Mg Si As As Mg Si As As Mg Si As As Mg Si As As Mg Si As As Mg Si As As Mg Si As As Mg Si As As Mg Si As As Mg Si As As Mg Si As As Mg Si As As Mg Si As As Mg Si As As Mg Si As As Mg Si As As Mg Si As As Mg Si As As Mg Si As As Mg Si As As Mg Si As", "substrate_atoms": 110, "positions_from_the_learned_potential_A": [[-6.17, -1.97, 7.04], [-8.22, -8.49, 7.62], [-8.23, -1.03, 7.43], [-8.23, -4.63, 7.5], [-6.17, -7.51, 8.14], [-4.11, -10.58, 8.72], [-6.17, -1.78, 9.26], [-6.17, -9.55, 9.28], [-6.18, -13.33, 9.23], [-8.23, -0.71, 9.8], [-6.17, -3.9, 10.38], [-8.22, -10.55, 11.02], [-8.23, -2.82, 10.98], [-8.23, -6.72, 10.97], [-6.17, -9.55, 11.68], [-4.11, -12.69, 12.09], [-6.17, -3.91, 12.72], [-6.17, -11.64, 12.72], [-6.17, -0.05, 12.72], [-8.23, -2.9, 13.36], [-6.17, -6.02, 13.83], [-8.23, -12.73, 14.46], [-8.23, -5.01, 14.46], [-8.23, -8.87, 14.46], [-6.17, -11.72, 15.1], [-4.11, -14.84, 15.57], [-6.17, -6.11, 16.2], [-6.17, -13.83, 16.2], [-6.17, -2.24, 16.2], [-8.23, -5.09, 16.84], [-6.17, -8.21, 17.31], [-8.23, -14.92, 17.94], [-8.23, -7.2, 17.94], [-8.23, -11.06, 17.94], [-6.17, -13.91, 18.58], [-4.11, -1.59, 19.05], [-6.17, -8.3, 19.68], [-6.17, -0.57, 19.68], [-6.17, -4.44, 19.68], [-8.23, -7.23, 20.32], [-6.19, -10.35, 20.84], [-8.22, -1.62, 21.39], [-8.23, -9.33, 21.48], [-8.24, -13.13, 21.5], [-6.15, -0.6, 21.99], [-4.1, -3.78, 22.55], [-6.22, -10.4, 23.29], [-6.16, -2.7, 23.03], [-6.18, -6.59, 23.2], [-8.23, -9.15, 23.82], [-6.15, -12.42, 24.42], [-8.19, -3.37, 24.82], [-8.26, -11.45, 25.47], [-8.2, -15.3, 24.62], [-6.15, -2.51, 25.32], [-2.06, -1.97, 7.04], [-4.11, -8.49, 7.62], [-4.12, -1.03, 7.43], [-4.11, -4.63, 7.5], [-2.06, -7.51, 8.14], [-8.23, -10.58, 8.72], [-2.06, -1.78, 9.26], [-10.28, -9.55, 9.28], [-10.29, -13.33, 9.23], [-4.11, -0.71, 9.8], [-2.06, -3.9, 10.38], [-4.11, -10.55, 11.02], [-4.11, -2.82, 10.98], [-4.11, -6.72, 10.97], [-10.28, -9.55, 11.68], [-8.23, -12.69, 12.09], [-2.06, -3.91, 12.72], [-10.28, -11.64, 12.72], [-2.06, -0.05, 12.72], [-4.11, -2.9, 13.36], [-2.06, -6.02, 13.83], [-4.11, -12.73, 14.46], [-4.11, -5.01, 14.46], [-4.11, -8.87, 14.46], [-10.28, -11.72, 15.1], [-8.23, -14.84, 15.57], [-2.06, -6.11, 16.2], [-10.28, -13.83, 16.2], [-2.06, -2.24, 16.2], [-4.11, -5.09, 16.84], [-10.28, -8.21, 17.31], [-4.11, -14.92, 17.94], [-4.11, -7.2, 17.94], [-4.11, -11.06, 17.94], [-10.28, -13.91, 18.58], [-8.23, -1.59, 19.05], [-10.28, -8.3, 19.68], [-2.06, -0.57, 19.68], [-2.06, -4.44, 19.68], [-4.12, -7.25, 20.32], [-10.28, -10.34, 20.87], [-4.1, -1.63, 21.37], [-4.12, -9.36, 21.51], [-4.12, -13.17, 21.54], [-2.07, -0.62, 21.99], [-8.21, -3.77, 22.56], [-10.25, -10.37, 23.36], [-2.04, -2.72, 23.05], [-2.07, -6.63, 23.14], [-4.14, -9.26, 23.85], [-10.31, -12.47, 24.42], [-4.1, -3.37, 24.79], [-4.12, -11.46, 25.1], [-4.12, -15.31, 24.66], [-2.05, -2.57, 25.34], [-10.14, -14.45, 48.96], [-8.18, -0.21, 48.17], [-4.26, -0.02, 48.07], [-6.36, -14.37, 48.49], [-4.15, -12.05, 46.54], [-10.2, -13.46, 46.47], [-6.11, -13.34, 46.39], [-8.05, -1.76, 46.13], [-5.99, -14.59, 44.39], [-4.05, -0.53, 44.21], [-8.19, -0.47, 44.2], [-10.37, -14.61, 44.08], [-8.31, -1.75, 42.25], [-6.12, -3.1, 42.09], [-10.23, -13.36, 42.09], [-3.93, -12.05, 41.93], [-10.1, -14.62, 40.12], [-8.18, -0.53, 39.95], [-4.06, -0.49, 39.96], [-6.26, -14.62, 39.79], [-4.2, -12.05, 37.98], [-2.01, -3.1, 37.82], [-6.12, -3.07, 37.82], [-8.04, -1.75, 37.66], [-5.98, -14.62, 35.85], [-4.06, -0.53, 35.69], [-8.18, -0.49, 35.69], [-10.37, -14.62, 35.52], [-8.31, -1.75, 33.71], [-6.12, -3.1, 33.55], [-10.23, -13.36, 33.55], [-3.93, -12.05, 33.39], [-10.11, -14.62, 31.55], [-8.18, -0.62, 31.25], [-4.06, -0.51, 31.35], [-6.24, -14.6, 31.23], [-4.3, -11.71, 29.5], [-1.94, -3.26, 29.15], [-6.14, -3.1, 29.16], [-8.06, -1.7, 28.71], [-5.97, -14.07, 27.33], [-8.3, -15.25, 27.46], [-12.14, -15.18, 27.27], [-10.37, -13.76, 27.29], [-6.02, -9.31, 48.96], [-8.18, -10.51, 48.17], [-4.26, -10.31, 48.07], [-10.47, -9.22, 48.49], [-8.27, -6.9, 46.54], [-6.09, -8.31, 46.47], [-10.23, -8.19, 46.39], [-8.05, -12.06, 46.13], [-10.1, -9.45, 44.39], [-4.05, -10.83, 44.21], [-8.19, -10.77, 44.2], [-6.26, -9.46, 44.08], [-8.31, -12.05, 42.25], [-6.12, -13.4, 42.09], [-6.12, -8.21, 42.09], [-8.04, -6.9, 41.93], [-5.98, -9.48, 40.12], [-8.18, -10.82, 39.95], [-4.06, -10.79, 39.96], [-10.37, -9.48, 39.79], [-8.31, -6.9, 37.98], [-10.23, -13.4, 37.82], [-6.12, -13.36, 37.82], [-8.04, -12.05, 37.66], [-10.1, -9.48, 35.85], [-4.06, -10.82, 35.69], [-8.18, -10.79, 35.69], [-6.26, -9.48, 35.52], [-8.31, -12.05, 33.71], [-6.12, -13.4, 33.55], [-6.12, -8.21, 33.55], [-8.04, -6.9, 33.39], [-5.95, -9.47, 31.68], [-8.14, -10.75, 31.5], [-4.04, -10.7, 31.54], [-10.32, -9.51, 31.28], [-8.19, -7.24, 29.61], [-10.21, -12.88, 29.62], [-6.15, -13.1, 29.4], [-7.96, -11.65, 29.05], [-10.12, -9.32, 27.07], [-4.08, -10.87, 27.0], [-8.13, -10.58, 26.9], [-6.34, -9.1, 26.57], [-1.91, -4.16, 48.96], [-4.07, -5.36, 48.17], [-8.37, -5.17, 48.07], [-6.36, -4.07, 48.49], [-4.15, -1.75, 46.54], [-1.98, -3.17, 46.47], [-6.11, -3.04, 46.39], [-3.94, -6.91, 46.13], [-5.99, -4.3, 44.39], [-8.17, -5.68, 44.21], [-4.07, -5.62, 44.2], [-2.14, -4.31, 44.08], [-4.2, -6.9, 42.25], [-10.23, -8.25, 42.09], [-2.01, -3.07, 42.09], [-3.93, -1.75, 41.93], [-1.87, -4.33, 40.12], [-4.06, -5.68, 39.95], [-8.18, -5.64, 39.96], [-6.26, -4.33, 39.79], [-4.2, -1.75, 37.98], [-6.12, -8.25, 37.82], [-10.23, -8.21, 37.82], [-3.93, -6.9, 37.66], [-5.98, -4.33, 35.85], [-8.18, -5.68, 35.69], [-4.06, -5.64, 35.69], [-2.14, -4.33, 35.52], [-4.2, -6.9, 33.71], [-10.23, -8.25, 33.55], [-2.01, -3.07, 33.55], [-3.93, -1.75, 33.39], [-1.87, -4.34, 31.54], [-4.1, -5.71, 31.4], [-8.17, -5.7, 31.39], [-6.29, -4.28, 31.21], [-4.15, -1.77, 29.28], [-6.2, -8.99, 29.17], [-10.21, -8.33, 29.26], [-4.07, -7.29, 29.28], [-5.89, -4.68, 27.38], [-7.8, -6.58, 27.17], [-3.81, -5.63, 27.76], [-1.81, -4.98, 27.09]], "relaxed_positions_A": [[-6.17, -1.97, 7.04], [-8.22, -8.49, 7.62], [-8.23, -1.03, 7.43], [-8.23, -4.63, 7.5], [-6.17, -7.51, 8.14], [-4.11, -10.58, 8.72], [-6.17, -1.78, 9.26], [-6.17, -9.55, 9.28], [-6.18, -13.33, 9.23], [-8.23, -0.71, 9.8], [-6.17, -3.9, 10.38], [-8.22, -10.55, 11.02], [-8.23, -2.82, 10.98], [-8.23, -6.72, 10.97], [-6.17, -9.55, 11.68], [-4.11, -12.69, 12.09], [-6.17, -3.91, 12.72], [-6.17, -11.64, 12.72], [-6.17, -0.05, 12.72], [-8.23, -2.9, 13.36], [-6.17, -6.02, 13.83], [-8.23, -12.73, 14.46], [-8.23, -5.01, 14.46], [-8.23, -8.87, 14.46], [-6.17, -11.72, 15.1], [-4.11, -14.84, 15.57], [-6.17, -6.11, 16.2], [-6.17, -13.83, 16.2], [-6.17, -2.24, 16.2], [-8.23, -5.09, 16.84], [-6.17, -8.21, 17.31], [-8.23, -14.92, 17.94], [-8.23, -7.2, 17.94], [-8.23, -11.06, 17.94], [-6.17, -13.91, 18.58], [-4.11, -1.59, 19.05], [-6.17, -8.3, 19.68], [-6.17, -0.57, 19.68], [-6.17, -4.44, 19.68], [-8.23, -7.23, 20.32], [-6.18, -10.35, 20.86], [-8.22, -1.65, 21.39], [-8.22, -9.34, 21.5], [-8.24, -13.13, 21.53], [-6.15, -0.64, 22.0], [-4.11, -3.81, 22.6], [-6.21, -10.43, 23.31], [-6.17, -2.73, 23.08], [-6.17, -6.62, 23.16], [-8.22, -9.17, 23.83], [-6.14, -12.44, 24.45], [-8.2, -3.38, 24.88], [-8.25, -11.46, 25.51], [-8.21, -15.31, 24.63], [-6.16, -2.52, 25.37], [-2.06, -1.97, 7.04], [-4.11, -8.49, 7.62], [-4.12, -1.03, 7.43], [-4.11, -4.63, 7.5], [-2.06, -7.51, 8.14], [-8.23, -10.58, 8.72], [-2.06, -1.78, 9.26], [-10.28, -9.55, 9.28], [-10.29, -13.33, 9.23], [-4.11, -0.71, 9.8], [-2.06, -3.9, 10.38], [-4.11, -10.55, 11.02], [-4.11, -2.82, 10.98], [-4.11, -6.72, 10.97], [-10.28, -9.55, 11.68], [-8.23, -12.69, 12.09], [-2.06, -3.91, 12.72], [-10.28, -11.64, 12.72], [-2.06, -0.05, 12.72], [-4.11, -2.9, 13.36], [-2.06, -6.02, 13.83], [-4.11, -12.73, 14.46], [-4.11, -5.01, 14.46], [-4.11, -8.87, 14.46], [-10.28, -11.72, 15.1], [-8.23, -14.84, 15.57], [-2.06, -6.11, 16.2], [-10.28, -13.83, 16.2], [-2.06, -2.24, 16.2], [-4.11, -5.09, 16.84], [-10.28, -8.21, 17.31], [-4.11, -14.92, 17.94], [-4.11, -7.2, 17.94], [-4.11, -11.06, 17.94], [-10.28, -13.91, 18.58], [-8.23, -1.59, 19.05], [-10.28, -8.3, 19.68], [-2.06, -0.57, 19.68], [-2.06, -4.44, 19.68], [-4.11, -7.24, 20.33], [-10.28, -10.34, 20.89], [-4.11, -1.67, 21.38], [-4.12, -9.37, 21.53], [-4.12, -13.17, 21.58], [-2.07, -0.65, 22.0], [-8.22, -3.8, 22.6], [-10.25, -10.39, 23.39], [-2.04, -2.74, 23.09], [-2.06, -6.65, 23.15], [-4.14, -9.27, 23.86], [-10.31, -12.48, 24.46], [-4.11, -3.36, 24.85], [-4.12, -11.48, 25.14], [-4.12, -15.3, 24.66], [-2.06, -2.54, 25.38], [-10.14, -14.46, 49.02], [-8.18, -0.22, 48.24], [-4.26, -0.03, 48.13], [-6.36, -14.38, 48.56], [-4.16, -12.06, 46.6], [-10.2, -13.47, 46.53], [-6.11, -13.35, 46.45], [-8.06, -1.77, 46.19], [-5.99, -14.6, 44.46], [-4.05, -0.54, 44.28], [-8.19, -0.48, 44.26], [-10.37, -14.62, 44.14], [-8.32, -1.76, 42.31], [-6.12, -3.11, 42.15], [-10.23, -13.37, 42.15], [-3.93, -12.06, 41.99], [-10.1, -14.63, 40.18], [-8.18, -0.54, 40.02], [-4.07, -0.5, 40.02], [-6.26, -14.63, 39.85], [-4.2, -12.06, 38.05], [-2.01, -3.11, 37.88], [-6.12, -3.08, 37.88], [-8.04, -1.76, 37.72], [-5.99, -14.63, 35.91], [-4.07, -0.54, 35.75], [-8.18, -0.5, 35.75], [-10.37, -14.63, 35.58], [-8.32, -1.76, 33.78], [-6.12, -3.11, 33.61], [-10.23, -13.37, 33.61], [-3.93, -12.06, 33.45], [-10.11, -14.64, 31.61], [-8.18, -0.64, 31.31], [-4.05, -0.52, 31.4], [-6.24, -14.6, 31.28], [-4.28, -11.74, 29.54], [-1.97, -3.31, 29.2], [-6.14, -3.11, 29.23], [-8.09, -1.73, 28.79], [-5.96, -14.11, 27.37], [-8.29, -15.26, 27.49], [-12.14, -15.24, 27.3], [-10.38, -13.82, 27.32], [-6.03, -9.32, 49.02], [-8.18, -10.52, 48.24], [-4.26, -10.32, 48.13], [-10.47, -9.23, 48.56], [-8.27, -6.91, 46.6], [-6.09, -8.32, 46.53], [-10.23, -8.2, 46.45], [-8.06, -12.07, 46.19], [-10.1, -9.46, 44.46], [-4.05, -10.84, 44.28], [-8.19, -10.78, 44.26], [-6.26, -9.47, 44.14], [-8.32, -12.06, 42.31], [-6.12, -13.41, 42.15], [-6.12, -8.22, 42.15], [-8.04, -6.91, 41.99], [-5.99, -9.49, 40.18], [-8.18, -10.84, 40.02], [-4.07, -10.8, 40.02], [-10.37, -9.49, 39.85], [-8.32, -6.91, 38.05], [-10.24, -13.41, 37.88], [-6.12, -13.37, 37.88], [-8.04, -12.06, 37.72], [-10.1, -9.49, 35.91], [-4.07, -10.84, 35.75], [-8.18, -10.8, 35.75], [-6.26, -9.49, 35.58], [-8.32, -12.06, 33.78], [-6.12, -13.41, 33.61], [-6.12, -8.22, 33.61], [-8.04, -6.91, 33.45], [-5.96, -9.48, 31.73], [-8.13, -10.78, 31.54], [-4.05, -10.72, 31.58], [-10.33, -9.53, 31.34], [-8.19, -7.23, 29.67], [-10.2, -12.92, 29.66], [-6.15, -13.11, 29.43], [-7.97, -11.66, 29.07], [-10.11, -9.31, 27.11], [-4.1, -10.85, 27.04], [-8.11, -10.58, 26.93], [-6.33, -9.08, 26.6], [-1.91, -4.17, 49.02], [-4.07, -5.37, 48.24], [-8.38, -5.18, 48.13], [-6.36, -4.08, 48.56], [-4.16, -1.76, 46.6], [-1.98, -3.18, 46.53], [-6.11, -3.05, 46.45], [-3.94, -6.92, 46.19], [-5.99, -4.31, 44.46], [-8.17, -5.69, 44.28], [-4.08, -5.63, 44.26], [-2.15, -4.32, 44.14], [-4.2, -6.91, 42.31], [-10.24, -8.26, 42.15], [-2.01, -3.08, 42.15], [-3.93, -1.76, 41.99], [-1.87, -4.34, 40.18], [-4.07, -5.69, 40.02], [-8.18, -5.65, 40.02], [-6.26, -4.34, 39.85], [-4.2, -1.76, 38.05], [-6.12, -8.26, 37.88], [-10.23, -8.22, 37.88], [-3.93, -6.91, 37.72], [-5.99, -4.34, 35.91], [-8.18, -5.69, 35.75], [-4.07, -5.65, 35.75], [-2.15, -4.34, 35.58], [-4.2, -6.91, 33.78], [-10.24, -8.26, 33.61], [-2.01, -3.08, 33.61], [-3.93, -1.76, 33.45], [-1.87, -4.35, 31.6], [-4.11, -5.73, 31.44], [-8.17, -5.7, 31.45], [-6.3, -4.28, 31.28], [-4.17, -1.78, 29.33], [-6.23, -8.98, 29.21], [-10.2, -8.36, 29.31], [-4.07, -7.33, 29.31], [-5.88, -4.67, 27.48], [-7.8, -6.55, 27.24], [-3.79, -5.63, 27.84], [-1.81, -4.99, 27.1]], "largest_force_eV_per_A": 0.018}, "run_times": ["structure search with the learned potential PET-MAD and D3 (242 atoms): 585 s on 16 vCPUs (AMD EPYC).", "r²SCAN+rVV10 potentials and edges of a bulk crystal in our DFT code, 2 runs (5 to 8 atoms): 6 to 14 s each on 16 vCPUs (AMD EPYC, Intel Xeon).", "HSE06 band edges of a bulk crystal in our DFT code, 2 runs (5 to 8 atoms): 16 to 17 s each on 16 vCPUs (AMD EPYC, Intel Xeon).", "r²SCAN+rVV10 relaxation of a slab in our DFT code, 3 runs (110 to 242 atoms): 175 to 1,153 s each on 16 vCPUs (AMD EPYC, Intel Xeon).", "r²SCAN+rVV10 single point of a slab in our DFT code (242 atoms): 424 s on 60 vCPUs (Intel Xeon).", "r²SCAN+rVV10 single point of a slab in our DFT code, 2 runs (110 to 132 atoms): 149 to 303 s each on 16 vCPUs (AMD EPYC).", "r²SCAN+rVV10 single point of a slab in our DFT code, with no result as it stopped with an error, 2 runs: 391 to 529 s each on 16 vCPUs (AMD EPYC, Intel Xeon)."]}